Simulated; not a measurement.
{"series": "Covers on the 0.59 nm (101) film of MoSi2 (C11b) with both faces ending in Si that, as cut, lies 0.99 Å above the next layer, of Mo", "what_changes": "the element on its upper face, at 7.4 atoms per nm²", "about": "These values are gathered from the members' own records, and the series may have further members that aren't given here. A pair of members is compared in the methods that have both. The methods disagree on it if two put it in opposite orders, each by more than any stated margin, and it's otherwise too close to tell if one is within that margin. Signs are counted likewise. A percentage is null where the mean size is within the margin. Agreement between methods doesn't show that they're right.", "quantities": [{"quantity": "the change in the ballistic conductance along [010], in % of the bare film's", "methods_and_checks": ["Plane-wave DFT in VASP, for perfect, free-standing cuts through the crystal, relaxed in r²SCAN, and scaled to each other method's lattice. The cover has one atom in each repeat of the bare film, or 7.4 per nm². It's perfectly ordered, so it changes the bands but scatters nothing. Its atoms lie 3.2 Å apart, in rows that are 4.2 Å apart and run at 0° to [010] and 69° to [1-1-1]. Sizes are nominal. The ballistic conductance counts the open channels at 300 K, and isn't a resistivity. It hasn't been checked against measurements."], "members": [{"member": "Cl", "note": "Cl atoms this close in their rows probably repel one another, so they bind more weakly than in a sparser cover, and their overlap may be much of the change in conductance.", "r²SCAN": -40.0, "PBEsol": -42.0, "RPBE": -41.0}, {"member": "F", "r²SCAN": -39.0, "PBEsol": -42.0, "RPBE": -40.0}, {"member": "H", "r²SCAN": -36.0, "PBEsol": -36.0, "RPBE": -37.0}, {"member": "N", "note": "An atom moved by 1.4 Å from the bare film, so this has partly rebuilt itself, and may no longer have the named faces or the crystal's packing. It has moments in r²SCAN, unlike the bulk in these runs. r²SCAN tends to overestimate a metal's moments, so they may be too large or spurious. The methods differ by over half on the largest moment, which is part of their spread.", "r²SCAN": -15.0, "PBEsol": -16.0, "RPBE": -14.0}, {"member": "O", "r²SCAN": -4.0, "PBEsol": -1.0, "RPBE": 0.0}], "agreement": {"margin": 3.0, "all methods": {"on_each_member's_sign": {"agree": 4, "disagree": 0, "too_close_to_tell": 1}, "on_each_pair's_order": {"agree": 8, "disagree": 0, "too_close_to_tell": 2}}, "PBEsol against r²SCAN": {"on_each_member's_sign": {"agree": 4, "disagree": 0, "too_close_to_tell": 1}, "on_each_pair's_order": {"agree": 8, "disagree": 0, "too_close_to_tell": 2}, "mean_difference": -0.6, "mean_absolute_difference_as_percent_of_the_mean_size": 6.7, "mean_absolute_difference_in_changes_between_members_as_percent_of_their_mean_size": 14.6}, "RPBE against r²SCAN": {"on_each_member's_sign": {"agree": 4, "disagree": 0, "too_close_to_tell": 1}, "on_each_pair's_order": {"agree": 8, "disagree": 0, "too_close_to_tell": 2}, "mean_difference": 0.4, "mean_absolute_difference_as_percent_of_the_mean_size": 6.0, "mean_absolute_difference_in_changes_between_members_as_percent_of_their_mean_size": 12.5}}}, {"quantity": "the change in the ballistic conductance along [1-1-1], in % of the bare film's", "methods_and_checks": ["Plane-wave DFT in VASP, for perfect, free-standing cuts through the crystal, relaxed in r²SCAN, and scaled to each other method's lattice. The cover has one atom in each repeat of the bare film, or 7.4 per nm². It's perfectly ordered, so it changes the bands but scatters nothing. Its atoms lie 3.2 Å apart, in rows that are 4.2 Å apart and run at 0° to [010] and 69° to [1-1-1]. Sizes are nominal. The ballistic conductance counts the open channels at 300 K, and isn't a resistivity. It hasn't been checked against measurements."], "members": [{"member": "Cl", "note": "Cl atoms this close in their rows probably repel one another, so they bind more weakly than in a sparser cover, and their overlap may be much of the change in conductance.", "r²SCAN": -41.0, "PBEsol": -40.0, "RPBE": -42.0}, {"member": "F", "r²SCAN": -40.0, "PBEsol": -38.0, "RPBE": -40.0}, {"member": "H", "r²SCAN": -39.0, "PBEsol": -35.0, "RPBE": -39.0}, {"member": "N", "note": "An atom moved by 1.4 Å from the bare film, so this has partly rebuilt itself, and may no longer have the named faces or the crystal's packing. It has moments in r²SCAN, unlike the bulk in these runs. r²SCAN tends to overestimate a metal's moments, so they may be too large or spurious. The methods differ by over half on the largest moment, which is part of their spread.", "r²SCAN": -30.0, "PBEsol": -23.0, "RPBE": -24.0}, {"member": "O", "r²SCAN": -33.0, "PBEsol": -27.0, "RPBE": -30.0}], "agreement": {"margin": 3.0, "all methods": {"on_each_member's_sign": {"agree": 5, "disagree": 0}, "on_each_pair's_order": {"agree": 6, "disagree": 0, "too_close_to_tell": 4}}, "PBEsol against r²SCAN": {"on_each_member's_sign": {"agree": 5, "disagree": 0}, "on_each_pair's_order": {"agree": 6, "disagree": 0, "too_close_to_tell": 4}, "mean_difference": 4.0, "mean_absolute_difference_as_percent_of_the_mean_size": 10.9, "mean_absolute_difference_in_changes_between_members_as_percent_of_their_mean_size": 55.2}, "RPBE against r²SCAN": {"on_each_member's_sign": {"agree": 5, "disagree": 0}, "on_each_pair's_order": {"agree": 6, "disagree": 0, "too_close_to_tell": 4}, "mean_difference": 1.6, "mean_absolute_difference_as_percent_of_the_mean_size": 5.5, "mean_absolute_difference_in_changes_between_members_as_percent_of_their_mean_size": 58.6}}}]}